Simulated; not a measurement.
{"series": "Guests on sites of Se at the I2 stacking fault on (0 0 0 1) in wurtzite CdSe", "what_changes": "the guest", "about": "These values are gathered from the members' own records, and the series may have further members that aren't given here. A pair of members is compared in the methods that have both. The methods disagree on it if two put it in opposite orders, each by more than any stated margin, and it's otherwise too close to tell if one is within that margin. Signs are counted likewise. A percentage is null where the mean size is within the margin. Agreement between methods doesn't show that they're right.", "quantities": [{"quantity": "the segregation energy on the site nearest the fault's middle, in eV", "methods_and_checks": [{"for": ["a vacancy of Se, neutral", "O on a site of Se, neutral", "S on a site of Se, neutral", "Te on a site of Se, neutral"], "about": "Each energy is against a site far from the fault, and is negative where the fault binds the guest. r²SCAN relaxed a member in VASP 6.6.1, with plane waves and PAW, and any other functional is a single point on that structure, scaled to its own volume but for HSE06, which had one k-point and adds r²SCAN's change from that to its mesh. No segregation energy has been checked against a measurement. Any checks and tests that are quoted were made in another program, our DFT code, on like cells. On 33 cases in semiconductors, the two programs' segregation energies differed on average by 0.005 eV (2%) in r²SCAN and 0.004 (2%) in HSE06, and at most by 0.04 of 1.5 eV."}, {"for": ["N on a site of Se, at a charge of −1", "P on a site of Se, at a charge of −1", "As on a site of Se, at a charge of −1", "Sb on a site of Se, at a charge of −1"], "about": "Each energy is against a site far from the fault, and is negative where the fault binds the guest. The fault is polar: in r²SCAN an electron's potential energy steps by −0.051 eV across it, as the height rises towards the cation face. So a negative guest lies 0.051 eV higher anywhere below the fault, until free carriers screen the step. Its energies are shifted to count from the crystal on the other side, with the repeated cell's own field taken out. Every method takes r²SCAN's step, so they agree more than they otherwise would. r²SCAN relaxed a member in VASP 6.6.1, with plane waves and PAW, and any other functional is a single point on that structure, scaled to its own volume but for HSE06, which had one k-point and adds r²SCAN's change from that to its mesh. No segregation energy has been checked against a measurement. Any checks and tests that are quoted were made in another program, our DFT code, on like cells. On 33 cases in semiconductors, the two programs' segregation energies differed on average by 0.005 eV (2%) in r²SCAN and 0.004 (2%) in HSE06, and at most by 0.04 of 1.5 eV."}, {"for": ["Cl on a site of Se, at a charge of +1", "Br on a site of Se, at a charge of +1", "I on a site of Se, at a charge of +1"], "about": "Each energy is against a site far from the fault, and is negative where the fault binds the guest. The fault is polar: in r²SCAN an electron's potential energy steps by −0.051 eV across it, as the height rises towards the cation face. So a positive guest lies 0.051 eV higher anywhere above the fault, until free carriers screen the step. Its energies are shifted to count from the crystal on the other side, with the repeated cell's own field taken out. Every method takes r²SCAN's step, so they agree more than they otherwise would. r²SCAN relaxed a member in VASP 6.6.1, with plane waves and PAW, and any other functional is a single point on that structure, scaled to its own volume but for HSE06, which had one k-point and adds r²SCAN's change from that to its mesh. No segregation energy has been checked against a measurement. Any checks and tests that are quoted were made in another program, our DFT code, on like cells. On 33 cases in semiconductors, the two programs' segregation energies differed on average by 0.005 eV (2%) in r²SCAN and 0.004 (2%) in HSE06, and at most by 0.04 of 1.5 eV."}], "members": [{"member": "a vacancy of Se, neutral", "r2SCAN": 0.021, "HSE06": 0.028, "PBEsol": 0.028}, {"member": "N on a site of Se, at a charge of −1", "r2SCAN": 0.028, "HSE06": 0.034, "PBEsol": 0.025}, {"member": "O on a site of Se, neutral", "r2SCAN": 0.022, "HSE06": 0.028, "PBEsol": 0.022}, {"member": "P on a site of Se, at a charge of −1", "r2SCAN": 0.014, "HSE06": 0.016, "PBEsol": 0.013}, {"member": "S on a site of Se, neutral", "r2SCAN": 0.006, "HSE06": 0.007, "PBEsol": 0.005}, {"member": "Cl on a site of Se, at a charge of +1", "r2SCAN": 0.031, "HSE06": 0.027, "PBEsol": 0.032}, {"member": "As on a site of Se, at a charge of −1", "r2SCAN": 0.012, "HSE06": 0.014, "PBEsol": 0.011}, {"member": "Br on a site of Se, at a charge of +1", "r2SCAN": 0.025, "HSE06": 0.021, "PBEsol": 0.025}, {"member": "Sb on a site of Se, at a charge of −1", "r2SCAN": 0.004, "HSE06": 0.005, "PBEsol": 0.007}, {"member": "Te on a site of Se, neutral", "r2SCAN": -0.009, "HSE06": -0.011, "PBEsol": -0.007}, {"member": "I on a site of Se, at a charge of +1", "r2SCAN": 0.016, "HSE06": 0.012, "PBEsol": 0.019}], "agreement": {"margin": 0.01, "all methods": {"on_each_member's_sign": {"agree": 8, "disagree": 0, "too_close_to_tell": 3}, "on_each_pair's_order": {"agree": 25, "disagree": 0, "too_close_to_tell": 30}}, "HSE06 against r2SCAN": {"on_each_member's_sign": {"agree": 8, "disagree": 0, "too_close_to_tell": 3}, "on_each_pair's_order": {"agree": 26, "disagree": 0, "too_close_to_tell": 29}, "mean_difference": 0.001, "mean_absolute_difference_as_percent_of_the_mean_size": 20.7, "mean_absolute_difference_in_changes_between_members_as_percent_of_their_mean_size": 35.3}, "PBEsol against r2SCAN": {"on_each_member's_sign": {"agree": 8, "disagree": 0, "too_close_to_tell": 3}, "on_each_pair's_order": {"agree": 28, "disagree": 0, "too_close_to_tell": 27}, "mean_difference": 0.000909, "mean_absolute_difference_as_percent_of_the_mean_size": 11.7, "mean_absolute_difference_in_changes_between_members_as_percent_of_their_mean_size": 22.4}}}, {"quantity": "the segregation energy on the next site, 3.1 Å from the fault's middle, in eV", "methods_and_checks": [{"for": ["a vacancy of Se, neutral", "O on a site of Se, neutral", "S on a site of Se, neutral", "Te on a site of Se, neutral"], "about": "Each energy is against a site far from the fault, and is negative where the fault binds the guest. r²SCAN relaxed a member in VASP 6.6.1, with plane waves and PAW, and any other functional is a single point on that structure, scaled to its own volume but for HSE06, which had one k-point and adds r²SCAN's change from that to its mesh. No segregation energy has been checked against a measurement. Any checks and tests that are quoted were made in another program, our DFT code, on like cells. On 33 cases in semiconductors, the two programs' segregation energies differed on average by 0.005 eV (2%) in r²SCAN and 0.004 (2%) in HSE06, and at most by 0.04 of 1.5 eV."}, {"for": ["N on a site of Se, at a charge of −1", "P on a site of Se, at a charge of −1", "As on a site of Se, at a charge of −1", "Sb on a site of Se, at a charge of −1"], "about": "Each energy is against a site far from the fault, and is negative where the fault binds the guest. The fault is polar: in r²SCAN an electron's potential energy steps by −0.051 eV across it, as the height rises towards the cation face. So a negative guest lies 0.051 eV higher anywhere below the fault, until free carriers screen the step. Its energies are shifted to count from the crystal on the other side, with the repeated cell's own field taken out. Every method takes r²SCAN's step, so they agree more than they otherwise would. r²SCAN relaxed a member in VASP 6.6.1, with plane waves and PAW, and any other functional is a single point on that structure, scaled to its own volume but for HSE06, which had one k-point and adds r²SCAN's change from that to its mesh. No segregation energy has been checked against a measurement. Any checks and tests that are quoted were made in another program, our DFT code, on like cells. On 33 cases in semiconductors, the two programs' segregation energies differed on average by 0.005 eV (2%) in r²SCAN and 0.004 (2%) in HSE06, and at most by 0.04 of 1.5 eV."}, {"for": ["Cl on a site of Se, at a charge of +1", "Br on a site of Se, at a charge of +1", "I on a site of Se, at a charge of +1"], "about": "Each energy is against a site far from the fault, and is negative where the fault binds the guest. The fault is polar: in r²SCAN an electron's potential energy steps by −0.051 eV across it, as the height rises towards the cation face. So a positive guest lies 0.051 eV higher anywhere above the fault, until free carriers screen the step. Its energies are shifted to count from the crystal on the other side, with the repeated cell's own field taken out. Every method takes r²SCAN's step, so they agree more than they otherwise would. r²SCAN relaxed a member in VASP 6.6.1, with plane waves and PAW, and any other functional is a single point on that structure, scaled to its own volume but for HSE06, which had one k-point and adds r²SCAN's change from that to its mesh. No segregation energy has been checked against a measurement. Any checks and tests that are quoted were made in another program, our DFT code, on like cells. On 33 cases in semiconductors, the two programs' segregation energies differed on average by 0.005 eV (2%) in r²SCAN and 0.004 (2%) in HSE06, and at most by 0.04 of 1.5 eV."}], "members": [{"member": "a vacancy of Se, neutral", "r2SCAN": 0.025, "HSE06": 0.031, "PBEsol": 0.033}, {"member": "N on a site of Se, at a charge of −1", "r2SCAN": 0.009, "HSE06": 0.013, "PBEsol": 0.009}, {"member": "O on a site of Se, neutral", "r2SCAN": 0.022, "HSE06": 0.027, "PBEsol": 0.022}, {"member": "P on a site of Se, at a charge of −1", "r2SCAN": -0.003, "HSE06": -0.002, "PBEsol": -0.003}, {"member": "S on a site of Se, neutral", "r2SCAN": 0.005, "HSE06": 0.006, "PBEsol": 0.005}, {"member": "Cl on a site of Se, at a charge of +1", "r2SCAN": 0.055, "HSE06": 0.054, "PBEsol": 0.054}, {"member": "As on a site of Se, at a charge of −1", "r2SCAN": -0.004, "HSE06": -0.004, "PBEsol": -0.004}, {"member": "Br on a site of Se, at a charge of +1", "r2SCAN": 0.05, "HSE06": 0.049, "PBEsol": 0.049}, {"member": "Sb on a site of Se, at a charge of −1", "r2SCAN": -0.007, "HSE06": -0.009, "PBEsol": -0.006}, {"member": "Te on a site of Se, neutral", "r2SCAN": -0.006, "HSE06": -0.007, "PBEsol": -0.006}, {"member": "I on a site of Se, at a charge of +1", "r2SCAN": 0.045, "HSE06": 0.043, "PBEsol": 0.044}], "agreement": {"margin": 0.01, "all methods": {"on_each_member's_sign": {"agree": 5, "disagree": 0, "too_close_to_tell": 6}, "on_each_pair's_order": {"agree": 42, "disagree": 0, "too_close_to_tell": 13}}, "HSE06 against r2SCAN": {"on_each_member's_sign": {"agree": 5, "disagree": 0, "too_close_to_tell": 6}, "on_each_pair's_order": {"agree": 42, "disagree": 0, "too_close_to_tell": 13}, "mean_difference": 0.000909, "mean_absolute_difference_as_percent_of_the_mean_size": 10.4, "mean_absolute_difference_in_changes_between_members_as_percent_of_their_mean_size": 11.8}, "PBEsol against r2SCAN": {"on_each_member's_sign": {"agree": 5, "disagree": 0, "too_close_to_tell": 6}, "on_each_pair's_order": {"agree": 42, "disagree": 0, "too_close_to_tell": 13}, "mean_difference": 0.000545, "mean_absolute_difference_as_percent_of_the_mean_size": 5.2, "mean_absolute_difference_in_changes_between_members_as_percent_of_their_mean_size": 7.4}}}]}